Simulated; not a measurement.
{"material": "P6₃/mcm Ti₅Si₃(0001) on P6₃/mmc MoTe₂(0001)", "family": "metals on semiconductors and insulators", "design": {"substrate": "MoTe2", "film": "Ti5Si3", "fit": 1}, "method": "One abrupt interface between two stoichiometric slabs in vacuum, at 0 K, with the film strained to the substrate. Indices are on the axes of each space group's standard setting. Each crystal was relaxed beforehand in r²SCAN+rVV10 in VASP. The learned potential PET-MAD ranked its faces and endings, and with D3 chose the arrangement, and but for magnetic metals and some other magnets set the film's thinning and inner displacements and each slab's far face, which DFT holds as they are. r²SCAN+rVV10 in our DFT code (PAW, 480 eV, dipole correction) relaxed up to 6 Å on each side of the interface, and the same atoms of each slab alone, for up to three pairs of endings. The values are those of the pair with the highest work of separation less the cost of its two cuts, which is the potential's less what the bare slabs gain in DFT. Band edges are those of the unstrained bulk crystals in HSE06, plus any spin–orbit shift from r²SCAN in VASP, lined up by the atoms' potentials in each slab's middle, and followed to the interface along any field there.", "check_against_measurements": {"summary": "The barriers were compared with published measurements on 249 pairs, whatever face was measured and with a pair's two barriers related by its measured gap, and were 0.45 eV off for electrons and 0.53 for holes (root mean square), with the largest misses on wide gaps. Their differences between two substrates under one metal beat predicting none, though for electrons only narrowly without the gaps of over 5 eV, but those between two metals on one substrate didn't: they were 0.44 eV off against 0.38, though 70% of those measured at 0.2 eV or more had the right sign. The works were compared with those of 62 pairs, mostly from liquid drops on ceramics or glass and then raised by 28% (the median by which the solid metals' calculated surface energies exceed their liquids' measured surface tensions), and were 0.76 J/m² too high on average, most of all on nitrides, SiC and diamond, and their differences were worse than predicting none (1.04 against 0.54 J/m²). The dipole is unchecked. Where two metals' barriers were calculated to differ by 0.65 eV or more, the measured difference was typically a third of that, so a ranking of metals is the calculation's, and may not hold in real contacts. The 25 electron barriers that were calculated at 0.6 eV or less, with 1.5 eV or more for holes, were 0.5 eV too low on average. About a fifth of the library was added after this comparison: most of its magnets, ordered alloys and semimetals, every crystal of over 24 atoms, and those with Pr, Nd or a noble gas. Eleven electron barriers with those metals, seven of them Cr's, were then 0.77 eV off, or 0.43 without Cr on BN, which was 2.2 eV too low. Three more were stopped unfinished.", "properties": {"electron barrier": {"bar": "missed, with an error in a change of substrate of 0.63 eV, against a bar of 0.40 and 1.31 for predicting no change", "least_change_taken_as_resolved": "0.65 eV"}, "hole barrier": {"bar": "missed, with an error in a change of substrate of 0.80 eV, against a bar of 0.40 and 1.71 for predicting no change", "least_change_taken_as_resolved": "0.8 eV"}}, "failed": {"a barrier's change between two metals on one substrate": "an error of 0.44 eV, against a bar of 0.40 and 0.38 for predicting no change", "work of separation": "an error in a change of 1.04 J/m², against a bar of 0.45 and 0.54 for predicting no change"}}, "known_limit": "Against measurements of liquid metals on crystals with a gap, this method's works of separation did worse than predicting no change. They are those of ideal, clean faces, and can be many times the measured ones, above all on diamond, SiC and nitrides.", "warnings": ["Nothing tests how far the two crystals would react in time, or whether this interface could be grown. Other faces, endings or oxygen contents can give very different values."], "substrate": {"formula": "MoTe2", "space_group": "P6_3/mmc", "lattice_lengths_A": [3.546, 3.546, 14.239], "face": "(0001)", "cells_in_the_ending": 1, "outer_planes_before_relaxing": "Te, Mo at 1.8 Å", "on_the_relaxed_bare_face": "each element's outermost atom lies at a depth of 0.0 Å for Te and 1.8 Å for Mo", "hse06_gap_eV": 1.21, "r2scan_rvv10_gap_without_spin_orbit_coupling_eV": 0.9, "spin_orbit_coupling_included": true, "bare_ionisation_energy_eV": 5.14, "bare_electron_affinity_eV": 3.93}, "film": {"formula": "Ti5Si3", "space_group": "P6_3/mcm", "lattice_lengths_A": [7.44, 7.44, 5.104], "face": "(0001)", "cells_in_the_ending": 1, "outer_planes_before_relaxing": "Ti₂, Ti₃Si₃ at 1.3 Å, Ti₂ at 2.6 Å", "on_the_relaxed_bare_face": "each element's outermost atom lies at a depth of 0.0 Å for Ti and 1.2 Å for Si", "note": "The lattice lengths are the unstrained crystal's, and the bare levels the strained film's.", "bare_work_function_eV": 2.69}, "fit": "1 cell of Ti₅Si₃(0001) on 4 of MoTe₂(0001), with [2-1-10] along [11-20], in 43.6 Å² and 88 atoms; the film is strained by −4.7% and −4.7% in the plane and +2.3% along its normal", "values": {"electron_barrier_eV": 0.53, "hole_barrier_eV": 0.68, "work_of_separation_J_per_m2": 1.31, "shortest_distance_across_A": 2.68, "interface_dipole_eV": -1.77}, "standard_errors": {}, "definitions": {"electron_barrier_eV": "The substrate's conduction edge less the Fermi level.", "hole_barrier_eV": "The Fermi level less the substrate's valence edge.", "work_of_separation_J_per_m2": "The energy to part the interface into two relaxed slabs, with the film still strained.", "shortest_distance_across_A": "The shortest distance between an atom of the substrate and one of the film.", "interface_dipole_eV": "How far joining raises the film's levels against the substrate's, from where a common vacuum level puts them."}, "search": ["the learned potential PET-MAD, with D3's dispersion, relaxed 32 placings of 3 pairs of endings, and has a work of separation of 1.53 J/m² for this one", "MoTe₂ ends, before relaxing and in one cell of its face, in Te, Mo at 1.8 Å", "Ti₅Si₃ ends, before relaxing and in one cell of its face, in Ti₂, Ti₃Si₃ at 1.3 Å, Ti₂ at 2.6 Å"], "other_endings": ["in the same DFT with Ti₅Si₃ ending in Ti, Ti₃Si₃ at 1.3 Å, Ti₂ at 2.6 Å (the cut goes through a plane of Ti₂, and leaves it partly filled, with Ti), which ranks 0.28 J/m² behind: electron barrier 0.57 eV, hole barrier 0.64 eV, dipole −1.42 eV and work of separation 1.08 J/m², with a bare work function of 3.08 eV for Ti₅Si₃ and Ti–Te nearest across (its joined cell's furthest atom, of Te, moved 0.37 Å)", "in the same DFT with Ti₅Si₃ ending in Ti₃Si₃, Ti₂ at 1.3 Å, Ti₃Si₃ at 2.6 Å, which ranks 0.53 J/m² behind: electron barrier 0.43 eV, hole barrier 0.78 eV, dipole +0.09 eV and work of separation 0.75 J/m², with a bare work function of 4.45 eV for Ti₅Si₃ and Si–Te nearest across (its joined cell's furthest atom, of Ti, moved 0.56 Å)"], "bonding": "shortest distance across 2.68 Å (Ti–Te, the film's atom first); contacts within 1.17 times their covalent radii and 0.7 Å of both atoms' shortest: Ti–Te 16.1 per nm² at 2.68–3.08 Å", "structure": {"cell_A": [[7.092, 0.0, 0.0], [-3.546, 6.142, 0.0], [0.0, 0.0, 51.84]], "symbols": "Te Mo Te Te Mo Te Te Mo Te Te Mo Te Te Mo Te Te Mo Te Te Mo Te Te Mo Te Te Mo Te Te Mo Te Te Mo Te Te Mo Te Te Mo Te Te Mo Te Te Mo Te Te Mo Te Ti Ti Ti Si Si Si Ti Ti Ti Ti Ti Si Si Si Ti Ti Ti Ti Ti Si Si Si Ti Ti Ti Ti Ti Si Si Si Ti Ti Ti Ti Ti Si Si Si Ti Ti", "substrate_atoms": 48, "positions_from_the_learned_potential_A": [[1.77, 1.02, 6.72], [-0.01, 2.05, 8.51], [1.77, 1.02, 10.3], [0.0, 2.05, 13.78], [1.77, 1.02, 15.58], [0.0, 2.05, 17.37], [1.77, 1.02, 20.9], [0.0, 2.05, 22.7], [1.77, 1.02, 24.49], [0.02, 1.96, 28.03], [2.02, 1.28, 29.79], [0.0, 1.91, 31.54], [-0.0, 4.09, 6.72], [-1.78, 5.12, 8.51], [-0.01, 4.09, 10.3], [-1.77, 5.12, 13.78], [0.0, 4.09, 15.58], [-1.77, 5.12, 17.37], [0.0, 4.09, 20.9], [-1.77, 5.12, 22.7], [0.0, 4.09, 24.49], [-1.69, 5.09, 28.13], [0.27, 3.96, 29.78], [-1.7, 5.09, 31.24], [5.31, 1.02, 6.72], [3.54, 2.05, 8.51], [5.31, 1.02, 10.3], [3.55, 2.05, 13.78], [5.32, 1.02, 15.58], [3.55, 2.05, 17.37], [5.32, 1.02, 20.9], [3.55, 2.05, 22.7], [5.32, 1.02, 24.49], [3.58, 2.07, 27.78], [5.09, 1.14, 29.81], [3.57, 2.07, 31.94], [3.54, 4.09, 6.72], [1.77, 5.12, 8.51], [3.54, 4.09, 10.3], [1.77, 5.12, 13.78], [3.55, 4.09, 15.58], [1.77, 5.12, 17.37], [3.55, 4.09, 20.9], [1.77, 5.12, 22.7], [3.55, 4.09, 24.49], [1.86, 5.16, 28.01], [3.44, 3.8, 29.8], [1.83, 5.21, 31.64], [1.99, 1.86, 44.98], [4.54, 3.33, 44.99], [4.54, 0.38, 44.98], [-0.6, 1.86, 45.12], [-1.26, 5.57, 45.12], [2.28, 4.29, 45.12], [-3.41, 5.95, 43.95], [0.14, 3.9, 43.94], [5.43, 1.85, 42.51], [2.81, 0.34, 42.5], [2.81, 3.36, 42.51], [0.87, 1.86, 42.54], [-2.0, 4.29, 42.54], [1.54, 5.56, 42.54], [0.14, 3.9, 41.23], [-3.41, 5.95, 41.23], [1.95, 1.85, 39.93], [4.55, 3.36, 39.93], [4.55, 0.36, 39.93], [-0.6, 1.86, 39.93], [-1.27, 5.57, 39.93], [2.28, 4.29, 39.93], [-3.41, 5.95, 38.62], [0.14, 3.9, 38.62], [5.43, 1.86, 37.3], [2.82, 0.35, 37.35], [2.81, 3.37, 37.3], [0.88, 1.86, 37.33], [-2.0, 4.29, 37.3], [1.54, 5.57, 37.34], [0.17, 3.89, 36.0], [-3.44, 5.96, 36.0], [2.0, 1.86, 34.82], [4.54, 3.36, 34.81], [4.55, 0.39, 34.81], [-0.57, 1.87, 34.69], [-1.26, 5.57, 34.87], [2.26, 4.32, 34.66], [-3.2, 5.91, 33.35], [-0.06, 4.04, 33.26]], "relaxed_positions_A": [[1.77, 1.02, 6.72], [-0.01, 2.05, 8.51], [1.77, 1.02, 10.3], [0.0, 2.05, 13.78], [1.77, 1.02, 15.58], [0.0, 2.05, 17.37], [1.77, 1.02, 20.9], [0.0, 2.05, 22.7], [1.77, 1.02, 24.49], [0.13, 2.3, 28.13], [2.22, 1.56, 29.86], [0.15, 2.23, 31.48], [-0.0, 4.09, 6.72], [-1.78, 5.12, 8.51], [-0.01, 4.09, 10.3], [-1.77, 5.12, 13.78], [0.0, 4.09, 15.58], [-1.77, 5.12, 17.37], [0.0, 4.09, 20.9], [-1.77, 5.12, 22.7], [0.0, 4.09, 24.49], [-1.68, 5.47, 28.15], [0.17, 4.38, 29.84], [-1.66, 5.52, 31.46], [5.31, 1.02, 6.72], [3.54, 2.05, 8.51], [5.31, 1.02, 10.3], [3.55, 2.05, 13.78], [5.32, 1.02, 15.58], [3.55, 2.05, 17.37], [5.32, 1.02, 20.9], [3.55, 2.05, 22.7], [5.32, 1.02, 24.49], [3.69, 2.42, 27.8], [5.15, 1.53, 29.88], [3.72, 2.43, 32.07], [3.54, 4.09, 6.72], [1.77, 5.12, 8.51], [3.54, 4.09, 10.3], [1.77, 5.12, 13.78], [3.55, 4.09, 15.58], [1.77, 5.12, 17.37], [3.55, 4.09, 20.9], [1.77, 5.12, 22.7], [3.55, 4.09, 24.49], [1.95, 5.49, 28.15], [3.64, 4.14, 29.88], [1.84, 5.53, 31.64], [1.81, 1.38, 45.27], [4.36, 2.85, 45.27], [4.36, -0.1, 45.27], [-0.78, 1.37, 45.41], [-1.44, 5.09, 45.4], [2.1, 3.81, 45.41], [-3.59, 5.47, 44.23], [-0.04, 3.42, 44.23], [5.25, 1.37, 42.8], [2.63, -0.14, 42.79], [2.63, 2.88, 42.79], [0.69, 1.37, 42.83], [-2.18, 3.81, 42.83], [1.36, 5.08, 42.83], [-0.04, 3.42, 41.52], [-3.59, 5.47, 41.52], [1.77, 1.37, 40.22], [4.37, 2.88, 40.22], [4.37, -0.13, 40.22], [-0.78, 1.37, 40.22], [-1.45, 5.08, 40.22], [2.1, 3.81, 40.22], [-3.58, 5.43, 38.88], [-0.07, 3.46, 38.88], [5.2, 1.39, 37.67], [2.66, -0.13, 37.72], [2.66, 2.91, 37.62], [0.74, 1.39, 37.75], [-2.16, 3.84, 37.37], [1.38, 5.07, 37.49], [-0.0, 3.19, 36.18], [-3.59, 5.73, 36.2], [1.96, 1.39, 35.27], [4.44, 2.87, 34.85], [4.47, 0.04, 35.15], [-0.52, 1.42, 34.33], [-1.38, 5.07, 35.24], [2.12, 3.9, 35.07], [-3.33, 5.14, 33.55], [-0.02, 4.07, 33.42]], "largest_force_eV_per_A": 0.051}, "run_times": ["structure search with the learned potential PET-MAD and D3 (88 atoms): 169 s on 16 vCPUs (Intel Xeon).", "r²SCAN+rVV10 potentials and edges of a bulk crystal in our DFT code (6 atoms): 4 s on 16 vCPUs (AMD EPYC).", "HSE06 band edges of a bulk crystal in our DFT code (6 atoms): 31 s on 16 vCPUs (Intel Xeon).", "r²SCAN+rVV10 relaxation of a slab in our DFT code, 7 runs (40 to 88 atoms): 72 to 2,983 s each on 16 vCPUs (Intel Xeon).", "r²SCAN+rVV10 single point of a slab in our DFT code, 7 runs (40 to 88 atoms): 55 to 572 s each on 16 vCPUs (Intel Xeon)."]}